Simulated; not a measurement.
{"formula": "Ti4CuSi4", "space_group": "C2/m", "property": "orbital make-up of the electronic states", "method": {"name": "r²SCAN, with Löwdin's projections of the states", "program": "our DFT code", "known_error": "In our tests on 61 crystals, our DFT code and VASP agreed within 0.05 eV on a centre and 1 point on a share nine times in ten, but another choice of orbitals often changes a share by 10 to 60% of itself, and typically moves a centre by 0.1 eV, or by 0.3 for an early metal's d and 0.7 for a metal's p."}, "notes": ["Our DFT code projects the states on free atoms' orbitals, made orthogonal by Löwdin's method, and our own script averages over energy, so counts and shares are approximate.", "A shell's centre is the mean energy of the middle 80% of its filled states, over all its element's atoms, and its marks are the means around their 10% and 90% points. Its count includes its share of the bonds, so a formally empty shell has one too.", "Energies are from the Fermi level, and states are counted down to −12 eV, or −17 for Ti 3d and Si 3p. A shell may have gaps between its marks, so its centre is a mean and needn't be a level. Weight in a distant band can pull a mark far out, and the centre too.", "Densities of states are of both spins, and are converged to about 5%, except beside narrow peaks and in dips. Those at the Fermi level are averaged over about 0.1 eV, so beside a steep edge they take in its tail.", "The rest of the states lies in shells that aren't named, such as most elements' outer s, or in no orbital, as between the atoms. Most metals' empty p shells aren't projected on, so their neighbours' counts and shares take in part of that weight."], "structure": {"cell": {"a": 9.222, "b": 3.618, "c": 8.318, "beta": 110.16}, "sites": [["Ti", "4i", 0.1019, 0, 0.3789], ["Ti", "4i", 0.2448, 0, 0.8409], ["Cu", "2a", 0, 0, 0], ["Si", "4i", 0.3786, 0, 0.388], ["Si", "4i", 0.4606, 0, 0.15]], "relaxed_in": "r²SCAN", "starting_structure": "a guess, made by putting other elements into another crystal's structure, and relaxing or resizing it with learned potentials"}, "values": {"filled_shells": {"Ti 3d": {"electrons_per_atom": 3.1, "centre_eV": -1.77, "lower_mark_eV": -5.3, "upper_mark_eV": -0.3}, "Cu 3d": {"electrons_per_atom": 9.6, "centre_eV": -4.11, "lower_mark_eV": -5.2, "upper_mark_eV": -2.7}, "Si 3p": {"electrons_per_atom": 3.1, "centre_eV": -3.84, "lower_mark_eV": -7.8, "upper_mark_eV": -1.5}}, "states_at_the_fermi_level_per_eV_per_atom": 0.45, "mean_states_per_eV_per_atom_in_ranges_from_the_fermi_level": {"−1.5 to 0 eV": 0.64, "−0.3 to 0 eV": 0.56, "0 to 0.3 eV": 0.35, "0 to 1.5 eV": 0.57}, "shares_at_the_fermi_level_percent": {"Ti 3d": 82, "Si 3p": 8, "Cu 3d": 3, "the rest": 7}, "states_at_the_fermi_level_per_eV_per_atom_of_its_element": {"Ti 3d": 0.83, "Cu 3d": 0.12, "Si 3p": 0.083}}, "ground_state": {"method": "r²SCAN", "program": "our DFT code", "energy_above_hull_meV_per_atom": 12, "magnetic_order": "none"}, "notes_on_the_results": {"notes": ["Within 1.5 eV of the Fermi level the density of states, per eV and atom and averaged over about 0.1 eV, is highest (0.91) at the upper end of that range. Within 1.5 eV of the Fermi level it is lowest (0.23) at +0.30 eV."]}, "run_times": {"this_property": ["Our DFT code, r²SCAN single point with density of states (9 atoms, 11×11×11 k-mesh, 20×20×20 k-mesh for the density of states): 76 s on 16 vCPUs (AMD EPYC)."]}}